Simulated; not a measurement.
{"formula": "Fr3MnH5", "space_group": "I4/mcm", "property": "effective masses", "method": {"name": "r²SCAN+rVV10 without spin–orbit coupling or phonons, as the bare bands' conductivity masses, averaged over each edge's carriers at 300 K", "program": "The DFT code and BoltzTraP2 26.3.1", "known_error": "We have no test on magnets or on bands as narrow as its electrons', whose masses depend strongly on the functional, and whose real carriers often hop as small polarons."}, "notes": ["A carrier's mass is the harmonic mean over directions.", "The distance to the next band is the least at one k-point, among the states within 0.1 eV of the edge.", "The masses are averaged over magnetic domains.", "The moments are held in their order, which a real crystal may have lost at 300 K. Another order, even of nearly the same energy, can halve or double a heavy mass.", "The remaining notes are on the crystal's structure and ground state.", "Nearly all the compounds of Fr from which the hull is built are copies of like elements' compounds, so a missing competing phase is likelier than usual.", "Without a U, the gap in r²SCAN+rVV10 of a compound with moments on an open d shell can be several times too narrow.", "r²SCAN+rVV10 can choose the wrong magnetic order, or give one to a crystal that really has none."], "structure": {"cell": {"a": 8.357, "c": 12.608}, "sites": [["Fr", "4a", 0, 0, 0.25], ["Fr", "8h", 0.181, 0.681, 0], ["Mn", "4b", 0, 0.5, 0.25], ["H", "4c", 0, 0, 0], ["H", "16l", 0.1206, 0.6206, 0.333]], "relaxed_in": "r²SCAN+rVV10", "starting_structure": "a guess, made by putting other elements into another crystal's structure, with its cell estimated from like compounds, by learned potentials and a fit to DFT's volumes"}, "values": {"electron_mass_mₑ": 3.8, "electron_masses_by_direction_mₑ": {"in the ab plane": 3.6, "along c": 4.1}, "electron_density_of_states_mass_mₑ": 5.9, "effective_density_of_conduction_states_at_300_K_per_cm3": 3.6e+20, "distance_to_the_next_conduction_band_of_its_spin_eV": 0.0, "hole_mass_mₑ": 0.68, "hole_masses_by_direction_mₑ": {"in the ab plane": 0.7, "along c": 0.63}, "hole_density_of_states_mass_mₑ": 0.65, "effective_density_of_valence_states_at_300_K_per_cm3": 1.3e+19, "distance_to_the_next_valence_band_of_its_spin_eV": 0.31}, "ground_state": {"method": "r²SCAN+rVV10", "program": "dft", "energy_above_hull_meV_per_atom": 0, "magnetic_order": "antiferromagnetic"}, "notes_on_the_results": {"notes": ["The magnetic cell is twice as large as the crystal's primitive cell. That folds the bands, so the next band can be the same one, brought from another wavevector."]}, "run_times": {"this_property": ["r²SCAN+rVV10 single point with band energies, 6 runs (36 atoms, 64 k-points, spin-polarised): from 2.8 min (bands at 18 k-points) to 17 min (bands at 320 k-points) on 16 vCPUs (Intel Xeon), summing to 65 min.", "BoltzTraP2, band interpolation and Boltzmann transport (36 atoms, 24 bands, 347 irreducible k-points): 9 s on 4 vCPUs (Intel Xeon).", "Together these used 17 vCPU-hours."]}}